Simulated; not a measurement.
{"formula": "Al2(SeO3)3", "space_group": "P6_3/m", "property": "Bader charges", "method": {"name": "r²SCAN, with Bader's analysis of the density", "program": "our DFT code", "known_error": "In our tests on over 100 crystals, our DFT code's and VASP's mean charges of an element differed by 0.01 e in the median, and by about 0.3 e at most, in perchlorates, where our DFT code's match a calculation with all the electrons."}, "notes": ["A Bader charge is not an oxidation state: in a salt it's usually smaller, and in an alloy it also counts how the atoms share the space.", "Our own script averages the atoms' charges, and gives any maximum of the density on a bond between two like atoms of a non-metal or metalloid to those atoms.", "The remaining notes are on the crystal's structure and ground state.", "The gap in r²SCAN is typically 20 to 30% too narrow, by our tests."], "values": {"mean_charges_e": {"Al": 2.61, "Se": 2.16, "O": -1.3}, "mean_basin_volumes_Å3": {"Al": 3.2, "Se": 16.6, "O": 14.1}}, "structure": {"cell": {"a": 7.749, "c": 7.12}, "sites": [["Al", "4f", "1/3", "2/3", 0.0562], ["Se", "6h", 0.3119, 0.0389, 0.25], ["O", "6h", 0.1264, 0.5302, 0.25], ["O", "12i", 0.1836, 0.755, 0.5646]], "relaxed_in": "r²SCAN", "starting_structure": "a guess, made by putting other elements into another crystal's structure, and relaxing or resizing it with learned potentials"}, "ground_state": {"method": "r²SCAN", "program": "our DFT code", "energy_above_hull_meV_per_atom": 0, "magnetic_order": "none"}, "run_times": {"this_property": ["Our DFT code, r²SCAN single point with Bader charges (28 atoms, 150 k-points): 16 s on 16 vCPUs (AMD EPYC)."]}}